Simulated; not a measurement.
{"property": "how strain changes a point defect's energies", "host": "wurtzite GaN", "formula": "GaN", "defect": "Mn on a site of Ga paired with Si on a site of Ga", "symbol": "Mn_Ga–Si_Ga", "method": "Plane-wave PAW DFT, in a supercell of 300 sites with one k-point at Γ, Gaussian smearing of 0.01 eV and no symmetry, at 0 K and without vibrations, dispersion or spin–orbit coupling. Each charge starts from its own lowest site, structure and spin, which a search of many sites, rebonded shapes and random moves had found in r²SCAN and HSE06, without strain and with an older build. HSE06 relaxed the atoms to 0.005 eV/Å without strain, and to 0.01 at each strain of the series. DD-r²SCAN and r²SCAN each moved the atoms again, without strain. Each method has its own lattice and elastic constants, and its cutoff's middle is 510 eV in HSE06, 570 eV in DD-r²SCAN and 570 eV in r²SCAN. DD-r²SCAN is a dielectric-dependent global hybrid on r²SCAN, whose 18.4% of exact exchange is the inverse of r²SCAN's optical permittivity. G₀W₀ gives only the slope of the host's gap, on r²SCAN's orbitals and lattice and among 6×6×2 k-points, and warned that its gap or screening isn't converged. Each relaxed cell was searched for lower electronic states, with an open shell's net spin held. A strained one starts from the unstrained structure and magnetic order, so another form may come lower under strain. Dipoles come from the stress less the perfect supercell's, averaged over the defect's own symmetry. Charged formation energies have Kumagai and Oba's correction, with r²SCAN's static permittivity and its slope in the strain. Their dipoles take the band edge's own slope, in place of the program's estimated offset.", "known_error": "Against measurements, and as a share of their mean size, HSE06 missed the volumes of 12 dopants in Si, Ge, GaAs and diamond by 20% on average, the pressure shifts of 16 levels in Si, Ge, GaAs and InP by 19%, and the traceless dipoles of 6 defects in Si and diamond by 26%, with every clear sign right. Most of those levels' shifts are largely the band's own. No other host was checked, and so no oxide or nitride.", "definitions": "Strain and stress are positive in tension. The conventional cell's a lies along x and its b in the plane of x and y, and tensors are listed as xx, yy, zz, yz, xz and xy. The elastic dipole is minus the formation energy's slope in the strain, with the atoms' chemical potentials fixed. The relaxation volume is that energy's slope in the pressure, where 1 Å³ is 6.24 meV/GPa. It's the crystal's change of volume at a fixed number of sites. An atom's listed neighbours are only its nearest, and may leave out bonds that are over about a tenth longer. A charged defect's values depend on where its electrons go, and have the Fermi level tied to the valence band's top unless they name the conduction band. Where a strain splits either edge, dipoles and slopes take its mean, while the series takes the highest valence state and the lowest conduction one. Under biaxial strain the crystal is a film on the named plane with a free face, and under uniaxial stress a bar along the named direction with free sides, both by linear elasticity. Slopes are for the printed orientation under each equivalent plane or direction. The series takes at each sign the one that lowers the energy most, as if the defect could turn. Each charge is oriented and turned by itself, so the difference of two charges' printed slopes needn't be a level's. The values hold only for the printed form and its copies under the host's symmetry. Any form on an unlike site or along an unlike bond (basal instead of along c, or the reverse) wasn't strained, though it can lie close in energy and have slopes of the other sign.", "notes": ["At the charge +2: In the search this pair lay above its separated parts at every Fermi level, so it isn't bound, and would last only while they can't move."], "host_crystal": {"space_group": "P6_3mc", "a_b_c_Å": {"HSE06": [3.185, 3.185, 5.178], "DD-r²SCAN": [3.171, 3.171, 5.157], "r²SCAN": [3.184, 3.184, 5.184]}, "volume_per_atom_Å3": {"HSE06": 11.37, "DD-r²SCAN": 11.23, "r²SCAN": 11.38}, "bulk_modulus_GPa": {"HSE06": 199, "DD-r²SCAN": 209, "r²SCAN": 196}, "elastic_constants_in_HSE06_GPa": {"C11": 368, "C12": 134, "C13": 96, "C33": 402, "C44": 101, "C66": 117}, "band_gap_eV": {"HSE06": 3.22, "DD-r²SCAN": 3.81, "r²SCAN": 2.37}, "gap_under_pressure_meV_per_GPa": {"HSE06": 38.6, "DD-r²SCAN": 37.6, "r²SCAN": 35.7, "G₀W₀": 46.2}, "dipole_to_add_per_unit_charge_for_the_conduction_band_in_HSE06_eV": [5.9, 5.9, 11.2, 0.0, 0.0, 0.0]}, "states": [{"charge": 2, "net_spin_μB": 3, "structure_in_HSE06": {"point_group_within_0.04_Å": "1", "in_words": "One Mn has 4 N at 1.86 to 2.02 Å, and lies on a site of Ga, which in the perfect crystal has 4 neighbours at a mean 1.95 Å. One Si has 4 N at 1.77 to 1.78 Å, and lies on a site of Ga, which in the perfect crystal has 4 neighbours at a mean 1.95 Å. The largest moments, in μB, are 3.00 on Mn.", "nearest_atoms_Å": ["Mn -1.61 0.00 -0.01", "Si 1.61 0.00 0.01", "N 3.05 -0.84 -0.58", "N 0.15 -0.82 -0.56", "N 1.59 1.68 -0.58", "N 1.59 0.00 1.79", "N -1.62 -0.01 1.85", "N -1.63 1.76 -0.59", "N -3.18 -0.85 -0.57"]}, "Bader_charges_and_volumes_in_HSE06": "Mn +1.65 e and 8.9 Å³; Si +3.12 e and 3.5 Å³; the perfect host's Ga +1.69 e and 9.1 Å³; the perfect host's N -1.69 e and 13.7 Å³", "elastic_dipole_eV": {"HSE06": [0.5, -5.7, -12.3, 0.2, -0.8, -1.0], "DD-r²SCAN": [1.1, -5.4, -12.4, 0.2, -0.8, -1.0], "r²SCAN": [1.4, -4.9, -11.9, 0.1, -0.6, -0.7]}, "relaxation_volume_Å3": {"HSE06": -4.7, "DD-r²SCAN": -4.3, "r²SCAN": -4.2}, "relaxation_volume_with_the_Fermi_level_at_the_conduction_band_Å3": {"HSE06": 7.7, "DD-r²SCAN": 7.8, "r²SCAN": 7.3}, "slopes_of_the_formation_energy": {"meV_per_%_of_biaxial_strain": {"(0 0 1)": {"HSE06": -7, "DD-r²SCAN": -17, "r²SCAN": -21}}, "meV_per_%_of_strain_under_uniaxial_stress": {"[1 0 0]": {"HSE06": -44, "DD-r²SCAN": -49, "r²SCAN": -49}, "[1 1 0]": {"HSE06": 30, "DD-r²SCAN": 27, "r²SCAN": 22}, "[0 1 0]": {"HSE06": 7, "DD-r²SCAN": 4, "r²SCAN": 6}}}}, {"charge": 1, "net_spin_μB": 4, "structure_in_HSE06": {"point_group_within_0.04_Å": "m", "in_words": "One Mn has 4 N at 1.94 to 2.09 Å, and lies on a site of Ga, which in the perfect crystal has 4 neighbours at a mean 1.95 Å. One Si has 4 N at 1.75 to 1.79 Å, and lies on a site of Ga, which in the perfect crystal has 4 neighbours at a mean 1.95 Å. The largest moments, in μB, are 3.69 on Mn.", "nearest_atoms_Å": ["Si -0.82 -0.47 -1.29", "Mn 0.82 0.47 1.29", "N -0.84 -0.49 0.46", "N -2.27 0.38 -1.88", "N -0.80 -2.15 -1.88", "N 0.65 0.38 -1.85", "N 0.84 0.49 3.23", "N 0.76 2.34 0.71", "N 2.40 -0.51 0.71"]}, "Bader_charges_and_volumes_in_HSE06": "Mn +1.57 e and 9.8 Å³; Si +3.12 e and 3.5 Å³", "elastic_dipole_eV": {"HSE06": [-3.9, -2.0, -8.3, 1.5, 2.5, -1.6], "DD-r²SCAN": [-3.4, -1.6, -8.2, 1.5, 2.5, -1.6], "r²SCAN": [-3.6, -1.7, -7.6, 1.5, 2.6, -1.7]}, "relaxation_volume_Å3": {"HSE06": -3.8, "DD-r²SCAN": -3.4, "r²SCAN": -3.5}, "relaxation_volume_with_the_Fermi_level_at_the_conduction_band_Å3": {"HSE06": 2.4, "DD-r²SCAN": 2.7, "r²SCAN": 2.2}, "slopes_of_the_formation_energy": {"meV_per_%_of_biaxial_strain": {"(0 0 1)": {"HSE06": 19, "DD-r²SCAN": 10, "r²SCAN": 18}}, "meV_per_%_of_strain_under_uniaxial_stress": {"[1 0 0], [1 1 0]": {"HSE06": 19, "DD-r²SCAN": 15, "r²SCAN": 19}, "[0 1 0]": {"HSE06": -18, "DD-r²SCAN": -21, "r²SCAN": -20}}}}, {"charge": 0, "net_spin_μB": 5, "structure_in_HSE06": {"point_group_within_0.04_Å": "m", "in_words": "One Mn has 4 N at 2.06 to 2.13 Å, and lies on a site of Ga, which in the perfect crystal has 4 neighbours at a mean 1.95 Å. One Si has 4 N at 1.74 to 1.79 Å, and lies on a site of Ga, which in the perfect crystal has 4 neighbours at a mean 1.95 Å. The largest moments, in μB, are 4.42 on Mn.", "nearest_atoms_Å": ["Mn 0.00 -0.93 1.29", "Si 0.00 0.93 -1.29", "N 0.00 1.03 0.44", "N 0.00 -0.77 -1.87", "N 1.47 1.75 -1.90", "N -1.47 1.75 -1.90", "N 0.00 -0.94 3.36", "N 1.69 -1.91 0.63", "N -1.69 -1.91 0.63"]}, "Bader_charges_and_volumes_in_HSE06": "Mn +1.33 e and 11.1 Å³; Si +3.12 e and 3.5 Å³", "elastic_dipole_eV": {"HSE06": [-2.0, -2.0, -1.2, -0.8, 0.0, 0.0], "DD-r²SCAN": [-1.7, -1.7, -0.8, -0.9, 0.0, 0.0], "r²SCAN": [-2.4, -2.4, -1.3, -0.8, 0.0, 0.0]}, "relaxation_volume_Å3": {"HSE06": -1.4, "DD-r²SCAN": -1.1, "r²SCAN": -1.6}, "slopes_of_the_formation_energy": {"meV_per_%_of_biaxial_strain": {"(0 0 1)": {"HSE06": 35, "DD-r²SCAN": 30, "r²SCAN": 41}}, "meV_per_%_of_strain_under_uniaxial_stress": {"[1 0 0], [1 1 0], [0 1 0]": {"HSE06": 12, "DD-r²SCAN": 10, "r²SCAN": 14}}}}], "levels": [{"transition": "(+2/+1)", "notes": ["These charges' lowest forms are different centres, on unlike sites, along unlike axes or with their parts exchanged. So this level and its shifts hold only if the defect can move from one to the other."], "above_the_valence_band_eV": {"HSE06": 0.45, "DD-r²SCAN": 0.64, "r²SCAN": 0.39}, "growth_of_its_distance_from_the_valence_band_meV_per_GPa": {"HSE06": 6, "DD-r²SCAN": 6, "r²SCAN": 4}, "growth_of_its_distance_from_the_conduction_band_meV_per_GPa": {"HSE06": 33, "DD-r²SCAN": 32, "r²SCAN": 32}}, {"transition": "(+1/0)", "above_the_valence_band_eV": {"HSE06": 1.23, "DD-r²SCAN": 1.41, "r²SCAN": 1.05}, "growth_of_its_distance_from_the_valence_band_meV_per_GPa": {"HSE06": 15, "DD-r²SCAN": 14, "r²SCAN": 12}, "growth_of_its_distance_from_the_conduction_band_meV_per_GPa": {"HSE06": 24, "DD-r²SCAN": 23, "r²SCAN": 24}}], "agreement_of_the_methods": "Each of the defect's volumes and slopes has 3 methods. Of the 17 that aren't close to zero, they agree on every sign, and their range is a median 19% of the largest size. They agree on the order of the charges' volumes.", "series_in_HSE06": {"hydrostatic_pressure": {"volume_change_%": [-1.5, 0.0, 1.5], "pressure_GPa": [3.09, 0.0, -2.88], "band_gap_eV": [3.341, 3.225, 3.11], "charge_+2": {"change_in_formation_energy_meV": [-90, 0, 86], "the_same_at_the_conduction_band_meV": [142, 0, -144], "mean_distance_from_Mn_to_its_4_nearest_N_Å": [1.892, 1.901, 1.911], "mean_distance_from_Si_to_its_4_nearest_N_Å": [1.768, 1.776, 1.783]}, "charge_+1": {"change_in_formation_energy_meV": [-73, 0, 70], "the_same_at_the_conduction_band_meV": [43, 0, -45], "mean_distance_from_Mn_to_its_4_nearest_N_Å": [1.973, 1.984, 1.996], "mean_distance_from_Si_to_its_4_nearest_N_Å": [1.768, 1.775, 1.783]}, "charge_0": {"change_in_formation_energy_meV": [-28, 0, 25], "mean_distance_from_Mn_to_its_4_nearest_N_Å": [2.069, 2.082, 2.094], "mean_distance_from_Si_to_its_4_nearest_N_Å": [1.769, 1.776, 1.784]}, "(+2/+1)_between_different_centres_above_the_valence_band_eV": [0.471, 0.454, 0.437], "(+1/0)_above_the_valence_band_eV": [1.275, 1.229, 1.185]}, "biaxial_strain_on_(0 0 1)": {"strain_%": [-2.0, -1.0, 0.0, 1.0, 2.0], "stress_GPa": [-9.77, -4.71, 0.0, 4.37, 8.4], "volume_change_per_unit_strain": 1.52, "band_gap_eV": [3.321, 3.282, 3.225, 3.094, 2.944], "rise_of_the_valence_top_beyond_its_mean_slope_meV": [15, 4, 0, 62, 137], "charge_+2": {"change_in_formation_energy_meV": [21, 9, 0, 111, 236], "the_same_at_the_conduction_band_meV": [213, 123, 0, -151, -326], "mean_distance_from_Mn_to_its_4_nearest_N_Å": [1.88, 1.891, 1.901, 1.913, 1.925], "mean_distance_from_Si_to_its_4_nearest_N_Å": [1.761, 1.769, 1.776, 1.783, 1.79]}, "charge_+1": {"change_in_formation_energy_meV": [-68, -26, 0, 71, 139], "the_same_at_the_conduction_band_meV": [28, 31, 0, -60, -142], "mean_distance_from_Mn_to_its_4_nearest_N_Å": [1.959, 1.971, 1.984, 1.998, 2.011], "mean_distance_from_Si_to_its_4_nearest_N_Å": [1.759, 1.767, 1.775, 1.784, 1.792]}, "charge_0": {"change_in_formation_energy_meV": [-93, -41, 0, 30, 50], "mean_distance_from_Mn_to_its_4_nearest_N_Å": [2.056, 2.069, 2.082, 2.095, 2.108], "mean_distance_from_Si_to_its_4_nearest_N_Å": [1.76, 1.768, 1.776, 1.785, 1.793]}, "(+2/+1)_between_different_centres_above_the_valence_band_eV": [0.365, 0.418, 0.454, 0.414, 0.356], "(+1/0)_above_the_valence_band_eV": [1.204, 1.214, 1.229, 1.188, 1.141]}, "uniaxial_stress_along_[1 0 0]_unless_another_is_named": {"strain_%": [-1.0, 0.0, 1.0], "stress_GPa": [-3.15, 0.0, 3.02], "volume_change_per_unit_strain": 0.52, "band_gap_eV": [3.206, 3.225, 3.166], "rise_of_the_valence_top_beyond_its_mean_slope_meV": [39, 0, 36], "charge_+2": {"direction": ["[1 1 0]", null, "[1 0 0]"], "change_in_formation_energy_meV": [45, 0, 26], "the_same_at_the_conduction_band_meV": [7, 0, -92], "mean_distance_from_Mn_to_its_4_nearest_N_Å": [1.899, 1.901, 1.906], "mean_distance_from_Si_to_its_4_nearest_N_Å": [1.773, 1.776, 1.778]}, "charge_+1": {"direction": ["[1 0 0]", null, "[0 1 0]"], "change_in_formation_energy_meV": [16, 0, 17], "the_same_at_the_conduction_band_meV": [-3, 0, -42], "mean_distance_from_Mn_to_its_4_nearest_N_Å": [1.979, 1.984, 1.988], "mean_distance_from_Si_to_its_4_nearest_N_Å": [1.773, 1.775, 1.778]}, "charge_0": {"change_in_formation_energy_meV": [-14, 0, 10], "mean_distance_from_Mn_to_its_4_nearest_N_Å": [2.077, 2.082, 2.086], "mean_distance_from_Si_to_its_4_nearest_N_Å": [1.774, 1.776, 1.779]}, "(+2/+1)_between_different_centres_above_the_valence_band_eV": [0.425, 0.454, 0.444], "(+1/0)_above_the_valence_band_eV": [1.199, 1.229, 1.223]}}, "run_times": ["HSE06 relaxation and search for lower states of the perfect supercell, in the DFT code (300 atoms): 44 s on one H100.", "HSE06 relaxation and search for lower states, in the DFT code, 3 runs (300 atoms): 54 to 64 s each on one H100.", "HSE06 relaxations and searches for lower states under strain of the perfect supercell, in the DFT code, 5 runs (300 atoms): 83 to 145 s each on one H200.", "HSE06 relaxations and searches for lower states under strain, in the DFT code, 3 runs (300 atoms): 312 to 451 s each on one H100.", "DD-r²SCAN relaxation and search for lower states of the perfect supercell, in the DFT code (300 atoms): 58 s on one H200.", "DD-r²SCAN relaxation and search for lower states, in the DFT code, 3 runs (300 atoms): 64 to 104 s each on one H100.", "r²SCAN relaxation and search for lower states of the perfect supercell, in the DFT code (300 atoms): 103 s on 32 vCPUs (AMD EPYC).", "r²SCAN relaxation and search for lower states, in the DFT code, 3 runs (300 atoms): 275 to 308 s each on 32 vCPUs (AMD EPYC 9755)."]}